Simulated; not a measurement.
{"reaction": "Ta(OH)3I2 + H2O → Ta(OH)4I + HI", "what": "Protolysis in the gas: the OH of H2O takes the place of I on Ta, and that leaves with its H.", "about": "One reaction of two uncharged molecules in the gas. The first is a precursor for atomic layer or chemical vapour deposition, a fragment of one or the product of its earlier exchanges, and the other a co-reactant, etchant, by-product or radical that it may meet. Such reactions run where doses overlap, and are only analogues of those on a surface. The reaction was listed by rule, so the same pair may react faster in another way, and its molecules may never have been made. Each is taken as a monomer, though some, such as BH3 and many of Al's, dimerise. Formulas show which atoms are joined, and no multiple bonds.", "method": {"program": "PySCF 2.15.1, in Gaussian basis sets with density fitting. Elements beyond Kr have scalar-relativistic core potentials, and lighter ones no relativity.", "search": "The learned potential OrbMol-v2 searched each molecule's shapes, conformers and spins. It sought the path from random guesses with the bonds half made, and by drawing the free molecules together, and followed each saddle down on both sides. Isomers of one complex are taken to interconvert freely.", "structures": "The lowest few forms of each molecule and the lowest path's saddles were relaxed in ωB97X-D3(BJ), in def2-TZVP with def2-SVP on C and H. So were that path's intermediates, and the reactants' complex and the deepest one where the potential binds them by over 34 kJ/mol, in one whole spin. That functional also gave the harmonic vibrations (by finite differences), the dipoles, the Mayer bond orders and the Hirshfeld charges, whose free atoms are spherical, spin-restricted Hartree–Fock ones.", "energies": "Single points on those structures in def2-TZVPD, with no counterpoise correction. ωB97M-V is the main method, and each molecule has the spin that is lowest in it. Open shells are unrestricted, and so is a singlet saddle, pair's complex or molecule with a partly filled d shell, where ωB97X-D3(BJ) finds that lower. Those states were tested for stability only in that functional, from which the others start. The d⁰ molecules of Cr, Ru and Os were tested too, unless a doubt says otherwise, but are taken as open shells only where all four functionals prefer that by 8 kJ/mol or more, since exact exchange favours it. Other singlet molecules are restricted and untested. r²SCAN has no exact exchange, and usually puts barriers too low. Spin–orbit coupling is left out, but for the levels of free O, OH and halogen atoms, which are from separate first-order PBE0 runs in our DFT code.", "CCSD(T)": "On restricted Hartree–Fock orbitals with a frozen core, in def2-TZVPP, plus MP2's change on going to def2-QZVPP. It isn't extrapolated to a complete basis. Transition metals' outer s and p shells, and the d shells of Ga to Br and In to I, are correlated in these valence bases with no counterpoise correction, which overbinds their saddles and complexes (by up to 26 kJ/mol, or 39%, in a few tests in MP2).", "thermal_terms": "Ideal gases at 1 bar, of rigid rotors with unscaled harmonic vibrations, each in one conformer. The entropy of modes under about 100 cm⁻¹ is damped by Grimme's formula. All the methods share these terms.", "rates": "Transition-state theory from the free reactants over each saddle, with Eckart's tunnelling. That is in series with their meeting, as hard spheres 5 Å across, and with the products' parting, by detailed balance with such a meeting (or for a single product, with its falling apart at kT/h). They're forward rates, in the limit of high pressure, with any complex in a steady state. An error of 10 kJ/mol changes one eightfold at 300 °C. The shared entropies' error can be tenfold too, and isn't in the spread."}, "known_errors": ["Against measurements on small molecules, ωB97M-V missed three of our five marks. Its reaction enthalpies are off by 7 kJ/mol on average (8%) in 27 cases with no transition metal, which passed, and by 20 (24%) in 14 with one, which missed. Its 16 rates of abstraction are off threefold on average, which passed. Its 12 other rates are off twentyfold, and their changes between like cases by 106%, which missed. The worst are its only two of transition metals: Ti(NMe2)4 with NH3 is ten million times too slow, for no known reason, and Fe(CO)4 with H2, which changes spin, 20,000 times too fast. Its 20 activation energies are off by 7 kJ/mol (42%), which missed. In that order CCSD(T), which lacks that Ti case, is off by 6%, 16%, elevenfold, eightfold and 21%. Four more cases have no calculated rate. Nearly all the rates are of silanes and germanes, and none is of Mo, W, Ru, Rh or Ir, nor of an exchange between centres, a silylation, an addition to an oxo or a transfer of O.", "In 47 random cases with a rate, most of them small, a separate search from other random starts gave one over ten times higher in 1 (2%), by 300,000 times, and over ten times lower in 2.", "DFT refines only the potential's lowest saddle for a stage, unless that fails. "], "molecules": {"Ta(OH)3I2": {"spin": "singlet", "reacting_bonds": ["Ta–I 2.64 Å, order 1.11"], "charges_e": ["Ta +0.68"], "dipole_D": 1.55, "symmetry_number": 1}, "H2O": {"spin": "singlet", "reacting_bonds": ["H–O 0.96 Å, order 1.00"], "dipole_D": 2.05, "symmetry_number": 2}, "Ta(OH)4I": {"spin": "singlet", "reacting_bonds": ["Ta–O 1.90 Å, order 1.18"], "charges_e": ["Ta +0.80"], "dipole_D": 1.51, "symmetry_number": 2}, "HI": {"spin": "singlet", "reacting_bonds": ["H–I 1.61 Å, order 0.99"], "dipole_D": 0.51, "symmetry_number": 1}}, "reaction_enthalpy_at_298_K_kJ_mol": {"ωB97M-V": -12.0, "PW6B95-D3(BJ)": -1.2, "PBE0-D3(BJ)": 0.8, "r²SCAN-D4": -7.6, "CCSD(T)": -2.8, "range": "12.8 kJ/mol, of values near zero", "signs": "too near zero to tell"}, "of_which_zero_point_kJ_mol": -8.9, "reaction_entropy_at_298_K_J_mol_K": -8.8, "ωB97M-V_reaction_free_energy_at_1_bar_kJ_mol": {"100 °C": -9.0, "200 °C": -8.7, "300 °C": -8.5, "400 °C": -8.5}, "paths": [{"whole_spin": "singlet", "tries": 444, "path": "The lowest that one search found. A lower one may exist.", "another_search": "Those tries were in two searches, of which the other gave a path that DFT didn't confirm whole.", "stages": [{"saddle_between": "the reactants' complex and an intermediate that of the reacting bonds has only the old H–O and the new Ta–O, by descents in DFT", "imaginary_mode_cm-1": "76i", "enthalpy_over_the_free_reactants_at_298_K_kJ_mol": {"ωB97M-V": -25.1, "PW6B95-D3(BJ)": -18.4, "PBE0-D3(BJ)": -24.4, "r²SCAN-D4": -27.2, "CCSD(T)": -18.9, "range": "8.8 kJ/mol, 39% of their mean size", "signs": "agree"}, "of_which_zero_point_kJ_mol": 4.8, "entropy_at_298_K_J_mol_K": -161.6, "parting": ["Ta–I 3.70 Å, order 0.25", "H–O 1.01 Å, order 0.81"], "forming": ["Ta–O 2.21 Å, order 0.48", "H–I 2.27 Å, order 0.24"], "charge_on_the_first_reactants_atoms_e": -0.14, "structure_Å": "Ta 0.00 0.00 0.00; I 0.39 0.12 2.65; I -2.25 1.51 -2.51; O 0.82 1.25 -1.10; H 0.29 1.73 -1.78; O 1.28 -1.32 -0.15; H 1.72 -2.13 0.14; O -1.49 -1.01 -0.45; H -2.12 -0.64 -1.11; O -1.36 1.66 0.53; H -1.89 1.89 -0.29; H -1.94 1.60 1.30"}, {"saddle_between": "an intermediate that of the reacting bonds has only the old H–O and the new Ta–O and the products' complex, by descents in DFT", "imaginary_mode_cm-1": "501i", "enthalpy_over_the_free_reactants_at_298_K_kJ_mol": {"ωB97M-V": -22.0, "PW6B95-D3(BJ)": -14.0, "PBE0-D3(BJ)": -25.4, "r²SCAN-D4": -34.6, "CCSD(T)": -16.7, "range": "20.6 kJ/mol, 91% of their mean size", "signs": "agree"}, "of_which_zero_point_kJ_mol": -9.6, "entropy_at_298_K_J_mol_K": -150.9, "parting": ["Ta–I 4.30 Å, order 0.04", "H–O 1.35 Å, order 0.26"], "forming": ["Ta–O 2.03 Å, order 0.78", "H–I 1.78 Å, order 0.73"], "charge_on_the_first_reactants_atoms_e": 0.01, "structure_Å": "Ta 0.00 0.00 0.00; I -1.69 -1.79 -1.14; I -1.22 4.11 -0.34; O 0.76 1.39 -0.97; H 0.46 2.32 -1.03; O 0.21 0.18 1.86; H -0.30 0.77 2.42; O 1.35 -1.27 -0.25; H 1.62 -2.14 -0.52; O -1.72 1.07 0.16; H -2.58 0.76 -0.16; H -1.62 2.41 -0.02"}], "lowest_complexes_found": [{"what": "the reactants' complex", "enthalpy_over_the_free_reactants_at_298_K_kJ_mol": {"ωB97M-V": -67.7, "PW6B95-D3(BJ)": -59.5, "PBE0-D3(BJ)": -58.9, "r²SCAN-D4": -57.4, "range": "10.3 kJ/mol, 17% of their mean size", "signs": "agree"}, "entropy_at_298_K_J_mol_K": -134.5, "parting": ["Ta–I 2.78 Å, order 0.92", "H–O 0.97 Å, order 0.93"], "forming": ["Ta–O 2.30 Å, order 0.39", "H–I 2.68 Å, order 0.04"], "charge_on_the_first_reactants_atoms_e": -0.18}, {"what": "an intermediate that of the reacting bonds has only the old H–O and the new Ta–O", "enthalpy_over_the_free_reactants_at_298_K_kJ_mol": {"ωB97M-V": -27.4, "PW6B95-D3(BJ)": -18.8, "PBE0-D3(BJ)": -27.7, "r²SCAN-D4": -31.4, "range": "12.6 kJ/mol, 48% of their mean size", "signs": "agree"}, "entropy_at_298_K_J_mol_K": -151.5, "parting": ["Ta–I 3.91 Å, order 0.13", "H–O 1.02 Å, order 0.78"], "forming": ["Ta–O 2.19 Å, order 0.50", "H–I 2.23 Å, order 0.29"], "charge_on_the_first_reactants_atoms_e": -0.13}]}], "rates": {"°C": [100, 200, 300, 400], "log10_rate_constant_cm3_per_molecule_and_s": {"ωB97M-V": [-11.6, -12.2, -12.5, -12.7], "PW6B95-D3(BJ)": [-12.7, -13.0, -13.2, -13.3], "PBE0-D3(BJ)": [-11.6, -12.1, -12.5, -12.7], "r²SCAN-D4": [-11.1, -11.8, -12.2, -12.4], "CCSD(T)": [-12.4, -12.8, -13.1, -13.2], "range": [1.6, 1.2, 1.0, 0.9]}, "ωB97M-V_log10_chance_per_collision": [-2.3, -3.0, -3.3, -3.6], "ωB97M-V_limited_at_300_°C_by": "a saddle", "ωB97M-V_tunnelling_factor_at_the_highest_saddle": [1.0, 1.0, 1.0, 1.0]}, "doubts": ["Some of these results are doubtful; see the notes after them."], "notes_on_the_results": {"doubts": ["Its highest saddle lies below the free reactants in electronic energy, where transition-state theory overstates the rate. No barrier was sought on the way into the complex before it."]}, "run_times": ["search over shapes, conformers and spins, with the learned potential OrbMol-v2, 4 runs (2 to 10 atoms): 7 to 61 s each on 4 vCPUs (AMD EPYC, Intel Xeon).", "ωB97X-D3(BJ) relaxations and vibrations, and single points in four functionals, in PySCF, 2 runs (9 to 10 atoms): 1,153 to 1,410 s each on 8 vCPUs (Intel Xeon).", "ωB97X-D3(BJ) relaxations and vibrations, and single points in four functionals, in PySCF, 2 runs (2 to 3 atoms): 11 to 18 s each on 4 vCPUs (AMD EPYC).", "search for a reaction's path, with the learned potential OrbMol-v2, 2 runs (12 atoms): 407 to 442 s each on 16 vCPUs (AMD EPYC, Intel Xeon).", "ωB97X-D3(BJ) saddle search and vibrations, and single points in four functionals, in PySCF, 3 runs (12 atoms): 1,974 to 3,473 s each on 8 vCPUs (AMD EPYC, Intel Xeon).", "ωB97X-D3(BJ) relaxation of a complex, its vibrations, and single points in four functionals, in PySCF, 3 runs (12 atoms): 874 to 1,984 s each on 8 vCPUs (AMD EPYC).", "CCSD(T) in a triple-zeta basis, and MP2 in that and a quadruple-zeta one, in PySCF, 3 runs (12 atoms): 3,523 to 6,143 s each on 32 vCPUs (AMD EPYC).", "CCSD(T) in a triple-zeta basis, and MP2 in that and a quadruple-zeta one, in PySCF, 2 runs (9 to 10 atoms): 1,471 to 2,295 s each on 16 vCPUs (AMD EPYC, Intel Xeon).", "CCSD(T) in a triple-zeta basis, and MP2 in that and a quadruple-zeta one, in PySCF, 2 runs (2 to 3 atoms): 5 s each on 4 vCPUs (AMD EPYC)."]}